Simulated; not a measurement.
{"material": "4H SiC(11-20) on C2/c Ta₂O₅(100)", "family": "junctions of semiconductors and insulators", "design": {"substrate": "Ta2O5", "film": "SiC 4H", "fit": 1}, "method": "One abrupt interface between two stoichiometric slabs in vacuum, at 0 K, with the film strained to the substrate. Indices are on the axes of each space group's standard setting. Each crystal was relaxed beforehand in r²SCAN+rVV10 in VASP. The learned potential PET-MAD ranked its faces and endings, and with D3 chose the arrangement, and but for magnetic metals and some other magnets set the film's thinning and inner displacements and each slab's far face, which DFT holds as they are. r²SCAN+rVV10 in our DFT code (PAW, 480 eV, dipole correction) relaxed up to 6 Å on each side of the interface, and the same atoms of each slab alone, for up to three pairs of endings. The values are those of the pair with the highest work of separation less the cost of its two cuts, which is the potential's less what the bare slabs gain in DFT. Band edges are those of the unstrained bulk crystals in HSE06, plus any spin–orbit shift from r²SCAN in VASP, lined up by the atoms' potentials in each slab's middle, and followed to the interface along any field there.", "check_against_measurements": {"summary": "The valence offsets were compared with published measurements on 103 pairs, whatever face was measured, and the conduction offsets on 40, many of them derived from measured gaps. They were 0.91 and 0.93 eV off (root mean square). Half of the valence offsets were within 0.38 eV, but 19 missed by over 1 eV, and the worst by 3.9 eV. Sorted afterwards, those with a face that is said to be made neutral by a partly filled plane, or with a warning of a field, did no better than predicting no change, and those with a gap of over 6 eV were about 1.2 eV off. The work and the dipole are unchecked. About a fifth of the library was added after this comparison: most of its magnets, ordered alloys and semimetals, every crystal of over 24 atoms, and those with Pr, Nd or a noble gas.", "properties": {"valence offset": {"bar": "missed, with a mean error in a change of 0.92 eV, against a bar of 0.35 and 1.76 for predicting no change", "least_change_taken_as_resolved": "0.95 eV"}, "conduction offset": {"bar": "missed, with a mean error in a change of 0.70 eV, against a bar of 0.35 and 1.42 for predicting no change", "least_change_taken_as_resolved": "0.95 eV"}}}, "known_limit": "Our DFT code often warns that a k-mesh, which is shifted off Γ, lacks the crystal's symmetry. For 107 bulk crystals with that warning, the HSE06 gaps were within 0.1 eV of VASP's. Its effect on the slabs is untested.", "warnings": ["This is the B form of Ta₂O₅, which is made under pressure, and not the form of usual films.", "Nothing tests how far the two crystals would react in time, or whether this interface could be grown. Other faces, endings or oxygen contents can give very different values."], "caution": "Some of these results are doubtful; see the notes after them.", "substrate": {"formula": "Ta2O5", "space_group": "C2/c", "lattice_lengths_A": [12.798, 4.838, 5.511], "face": "(100)", "cells_in_the_ending": 1, "outer_planes_before_relaxing": "O₂, Ta₂ at 0.8 Å, O₂ at 1.2 Å, O₂ at 2.5 Å", "on_the_relaxed_bare_face": "each element's outermost atom lies at a depth of 0.0 Å for O and 0.8 Å for Ta", "hse06_gap_eV": 4.69, "r2scan_rvv10_gap_without_spin_orbit_coupling_eV": 3.68, "spin_orbit_coupling_included": true, "bare_ionisation_energy_eV": 8.86, "bare_electron_affinity_eV": 4.18}, "film": {"formula": "SiC", "space_group": "P6_3mc (4H)", "lattice_lengths_A": [3.074, 3.074, 10.063], "face": "(11-20)", "cells_in_the_ending": 1, "outer_planes_before_relaxing": "Si₄C₄, Si₄C₄ at 1.5 Å", "on_the_relaxed_bare_face": "each element's outermost atom lies at a depth of 0.0 Å for C and 0.2 Å for Si", "note": "The lattice lengths are the unstrained crystal's, and the bare levels the strained film's.", "hse06_gap_eV": 3.14, "r2scan_rvv10_gap_without_spin_orbit_coupling_eV": 2.57, "spin_orbit_coupling_included": false, "bare_ionisation_energy_eV": 6.55, "bare_electron_affinity_eV": 3.41}, "fit": "1 cell of SiC(11-20) on 2 of Ta₂O₅(100), with [1-100] along [001], in 53.3 Å² and 180 atoms; the film is strained by +3.5% and −3.9% in the plane and −0.1% along its normal", "values": {"valence_offset_eV": 2.05, "conduction_offset_eV": 0.5, "work_of_separation_J_per_m2": 2.46, "shortest_distance_across_A": 1.67, "interface_dipole_eV": -0.27, "alignment": "staggered (type II), with the lower conduction edge in Ta₂O₅ and the higher valence edge in SiC"}, "standard_errors": {}, "definitions": {"valence_offset_eV": "The film's valence edge less the substrate's.", "conduction_offset_eV": "The film's conduction edge less the substrate's.", "work_of_separation_J_per_m2": "The energy to part the interface into two relaxed slabs, with the film still strained.", "shortest_distance_across_A": "The shortest distance between an atom of the substrate and one of the film.", "interface_dipole_eV": "How far joining raises the film's levels against the substrate's, from where a common vacuum level puts them."}, "search": ["the learned potential PET-MAD, with D3's dispersion, relaxed 32 placings, and has a work of separation of 2.50 J/m² for this one", "Ta₂O₅ ends, before relaxing and in one cell of its face, in O₂, Ta₂ at 0.8 Å, O₂ at 1.2 Å, O₂ at 2.5 Å", "SiC ends, before relaxing and in one cell of its face, in Si₄C₄, Si₄C₄ at 1.5 Å"], "other_endings": [], "bonding": "shortest distance across 1.67 Å (Si–O, the film's atom first); contacts within 1.17 times their covalent radii and 0.7 Å of both atoms' shortest: Si–O 7.5 per nm² at 1.67–1.76 Å, C–Ta 7.5 per nm² at 2.19–2.34 Å", "structure": {"cell_A": [[0.0, 5.511, 0.0], [-9.676, 0.0, 0.0], [0.0, 0.0, 50.4]], "symbols": "O O Ta Ta O O O O O O Ta Ta O O O O Ta Ta O O O O O O Ta Ta O O O O Ta Ta O O O O O O Ta Ta O O O O Ta Ta O O O O O O Ta Ta O O O O Ta Ta O O O O O O Ta Ta O O O O Ta Ta O O O O O O Ta Ta O O Si Si Si Si C C C C Si Si Si Si C C C C Si Si Si Si C C C C Si Si Si Si C C C C Si Si Si Si C C C C Si Si Si Si C C C C Si Si Si Si C C C C Si Si Si Si C C C C Si Si Si Si C C C C Si Si Si Si C C C C Si Si Si Si C C C C Si Si Si Si C C C C", "substrate_atoms": 84, "positions_from_the_learned_potential_A": [[-4.7, 5.14, 7.36], [-0.15, 2.39, 7.36], [-3.76, 3.65, 8.17], [-1.08, 0.89, 8.17], [-2.57, 2.12, 8.18], [-2.28, 4.88, 8.18], [-0.5, 0.99, 9.96], [-4.35, 3.74, 9.97], [-2.14, 2.86, 11.3], [-2.7, 0.11, 11.3], [-1.19, 1.34, 11.7], [-3.64, 4.09, 11.7], [-0.35, 5.05, 12.51], [-4.49, 2.29, 12.51], [-2.07, 1.22, 13.62], [-2.77, 3.98, 13.62], [-1.23, 4.94, 14.43], [-3.61, 2.19, 14.43], [-0.27, 3.41, 14.82], [-4.56, 0.66, 14.82], [-2.88, 2.55, 16.16], [-1.96, 5.3, 16.16], [-4.56, 4.44, 17.51], [-0.27, 1.68, 17.51], [-3.61, 2.91, 17.9], [-1.23, 0.15, 17.9], [-2.77, 1.12, 18.71], [-2.07, 3.88, 18.71], [-4.47, 2.8, 19.84], [-0.36, 0.05, 19.83], [-3.65, 0.99, 20.61], [-1.22, 3.73, 20.58], [-2.72, 4.98, 21.02], [-2.13, 2.2, 21.05], [-0.47, 4.18, 22.28], [-4.34, 1.29, 22.44], [-1.95, 0.39, 24.0], [-2.6, 3.18, 23.7], [-0.83, 4.38, 24.11], [-3.36, 1.58, 24.01], [-0.42, 2.42, 24.46], [-4.2, 4.75, 24.89], [-9.54, 5.14, 7.36], [-4.99, 2.39, 7.36], [-8.6, 3.65, 8.17], [-5.92, 0.89, 8.17], [-7.41, 2.12, 8.18], [-7.12, 4.88, 8.18], [-5.33, 0.99, 9.96], [-9.18, 3.74, 9.97], [-6.98, 2.86, 11.3], [-7.54, 0.11, 11.3], [-6.03, 1.34, 11.7], [-8.48, 4.09, 11.7], [-5.19, 5.05, 12.51], [-9.33, 2.29, 12.51], [-6.91, 1.22, 13.62], [-7.6, 3.98, 13.62], [-6.07, 4.94, 14.43], [-8.44, 2.19, 14.43], [-5.11, 3.41, 14.82], [-9.4, 0.66, 14.82], [-7.72, 2.55, 16.16], [-6.8, 5.3, 16.16], [-9.4, 4.44, 17.51], [-5.11, 1.68, 17.51], [-8.44, 2.91, 17.9], [-6.07, 0.15, 17.9], [-7.6, 1.12, 18.71], [-6.91, 3.88, 18.71], [-9.33, 2.79, 19.83], [-5.18, 0.05, 19.83], [-8.49, 0.99, 20.64], [-6.03, 3.76, 20.64], [-7.52, 4.98, 20.99], [-6.94, 2.22, 21.01], [-5.32, 4.12, 22.41], [-9.04, 1.4, 22.4], [-6.78, 0.72, 23.56], [-7.8, 3.75, 23.48], [-6.05, 4.61, 24.1], [-8.12, 2.03, 24.01], [-6.24, 2.76, 24.92], [-9.06, 5.35, 24.97], [-0.77, 5.01, 42.8], [-5.61, 4.61, 42.8], [-8.04, 3.19, 42.76], [-3.2, 0.91, 42.76], [-8.73, 4.79, 43.04], [-3.89, 4.83, 43.04], [-6.32, 3.0, 42.96], [-1.48, 1.11, 42.96], [-0.88, 2.06, 41.52], [-5.72, 2.04, 41.53], [-8.13, 0.23, 41.55], [-3.29, 3.87, 41.55], [-8.72, 2.04, 41.5], [-3.88, 2.07, 41.5], [-6.29, 0.24, 41.51], [-1.45, 3.86, 41.51], [-0.87, 4.81, 39.94], [-5.71, 4.81, 39.94], [-8.12, 2.99, 39.94], [-3.28, 1.12, 39.94], [-8.7, 4.81, 39.97], [-3.86, 4.8, 39.97], [-6.27, 2.98, 39.95], [-1.43, 1.12, 39.95], [-0.87, 2.04, 38.42], [-5.71, 2.06, 38.42], [-8.13, 0.23, 38.43], [-3.29, 3.87, 38.43], [-8.7, 2.05, 38.42], [-3.87, 2.05, 38.42], [-6.27, 0.24, 38.42], [-1.44, 3.86, 38.42], [-0.87, 4.79, 36.89], [-5.71, 4.82, 36.89], [-8.12, 2.99, 36.89], [-3.29, 1.11, 36.89], [-8.7, 4.81, 36.89], [-3.86, 4.8, 36.89], [-6.27, 3.0, 36.89], [-1.43, 1.1, 36.89], [-0.87, 2.04, 35.36], [-5.71, 2.06, 35.36], [-8.12, 0.23, 35.36], [-3.29, 3.87, 35.36], [-8.7, 2.05, 35.36], [-3.86, 2.05, 35.36], [-6.27, 0.24, 35.36], [-1.43, 3.86, 35.36], [-0.87, 4.79, 33.82], [-5.71, 4.82, 33.82], [-8.12, 2.99, 33.82], [-3.29, 1.11, 33.82], [-8.7, 4.81, 33.82], [-3.86, 4.8, 33.82], [-6.27, 3.0, 33.82], [-1.43, 1.1, 33.82], [-0.87, 2.04, 32.29], [-5.71, 2.06, 32.29], [-8.12, 0.23, 32.29], [-3.29, 3.87, 32.29], [-8.7, 2.05, 32.29], [-3.86, 2.05, 32.29], [-6.27, 0.24, 32.29], [-1.43, 3.86, 32.29], [-0.88, 4.8, 30.75], [-5.71, 4.82, 30.76], [-8.12, 2.99, 30.77], [-3.28, 1.12, 30.74], [-8.71, 4.8, 30.78], [-3.86, 4.81, 30.75], [-6.27, 3.0, 30.77], [-1.43, 1.11, 30.73], [-0.88, 2.07, 29.19], [-5.69, 2.05, 29.25], [-8.13, 0.24, 29.26], [-3.3, 3.89, 29.2], [-8.7, 2.06, 29.25], [-3.84, 2.05, 29.19], [-6.28, 0.24, 29.24], [-1.45, 3.89, 29.22], [-0.92, 4.84, 27.67], [-5.73, 4.8, 27.68], [-8.07, 3.0, 27.74], [-3.28, 1.15, 27.6], [-8.74, 4.78, 27.77], [-3.88, 4.85, 27.68], [-6.23, 2.98, 27.74], [-1.42, 1.16, 27.58], [-0.69, 2.29, 26.2], [-5.73, 1.92, 26.26], [-8.18, 0.28, 26.36], [-3.39, 3.91, 26.12], [-8.57, 2.06, 26.28], [-3.91, 2.07, 26.06], [-6.37, 0.16, 26.19], [-1.54, 3.92, 26.19]], "relaxed_positions_A": [[-4.7, 5.14, 7.36], [-0.15, 2.39, 7.36], [-3.76, 3.65, 8.17], [-1.08, 0.89, 8.17], [-2.57, 2.12, 8.18], [-2.28, 4.88, 8.18], [-0.5, 0.99, 9.96], [-4.35, 3.74, 9.97], [-2.14, 2.86, 11.3], [-2.7, 0.11, 11.3], [-1.19, 1.34, 11.7], [-3.64, 4.09, 11.7], [-0.35, 5.05, 12.51], [-4.49, 2.29, 12.51], [-2.07, 1.22, 13.62], [-2.77, 3.98, 13.62], [-1.23, 4.94, 14.43], [-3.61, 2.19, 14.43], [-0.27, 3.41, 14.82], [-4.56, 0.66, 14.82], [-2.88, 2.55, 16.16], [-1.96, 5.3, 16.16], [-4.56, 4.44, 17.51], [-0.27, 1.68, 17.51], [-3.61, 2.91, 17.9], [-1.23, 0.15, 17.9], [-2.77, 1.12, 18.71], [-2.07, 3.88, 18.71], [-4.47, 2.81, 19.83], [-0.36, 0.05, 19.82], [-3.66, 1.01, 20.63], [-1.21, 3.75, 20.6], [-2.72, 4.99, 21.01], [-2.14, 2.21, 21.04], [-0.47, 4.16, 22.28], [-4.34, 1.3, 22.43], [-1.93, 0.38, 24.0], [-2.56, 3.14, 23.7], [-0.78, 4.38, 24.14], [-3.34, 1.57, 24.02], [-0.4, 2.4, 24.47], [-4.19, 4.72, 24.88], [-9.54, 5.14, 7.36], [-4.99, 2.39, 7.36], [-8.6, 3.65, 8.17], [-5.92, 0.89, 8.17], [-7.41, 2.12, 8.18], [-7.12, 4.88, 8.18], [-5.33, 0.99, 9.96], [-9.18, 3.74, 9.97], [-6.98, 2.86, 11.3], [-7.54, 0.11, 11.3], [-6.03, 1.34, 11.7], [-8.48, 4.09, 11.7], [-5.19, 5.05, 12.51], [-9.33, 2.29, 12.51], [-6.91, 1.22, 13.62], [-7.6, 3.98, 13.62], [-6.07, 4.94, 14.43], [-8.44, 2.19, 14.43], [-5.11, 3.41, 14.82], [-9.4, 0.66, 14.82], [-7.72, 2.55, 16.16], [-6.8, 5.3, 16.16], [-9.4, 4.44, 17.51], [-5.11, 1.68, 17.51], [-8.44, 2.91, 17.9], [-6.07, 0.15, 17.9], [-7.6, 1.12, 18.71], [-6.91, 3.88, 18.71], [-9.33, 2.8, 19.82], [-5.18, 0.06, 19.82], [-8.5, 1.01, 20.65], [-6.02, 3.78, 20.66], [-7.52, 5.0, 20.99], [-6.95, 2.24, 21.01], [-5.32, 4.12, 22.4], [-9.04, 1.39, 22.41], [-6.77, 0.71, 23.54], [-7.84, 3.77, 23.52], [-6.04, 4.61, 24.13], [-8.1, 2.03, 24.03], [-6.23, 2.75, 24.91], [-9.06, 5.4, 24.99], [-0.75, 5.02, 42.82], [-5.59, 4.62, 42.82], [-8.02, 3.2, 42.78], [-3.18, 0.93, 42.78], [-8.71, 4.8, 43.06], [-3.87, 4.84, 43.06], [-6.31, 3.01, 42.99], [-1.47, 1.12, 42.98], [-0.87, 2.08, 41.55], [-5.71, 2.05, 41.55], [-8.11, 0.24, 41.57], [-3.28, 3.89, 41.58], [-8.71, 2.05, 41.52], [-3.87, 2.08, 41.52], [-6.28, 0.25, 41.53], [-1.44, 3.88, 41.53], [-0.86, 4.82, 39.97], [-5.7, 4.82, 39.97], [-8.11, 3.0, 39.96], [-3.27, 1.13, 39.96], [-8.68, 4.82, 39.99], [-3.85, 4.82, 39.99], [-6.26, 3.0, 39.98], [-1.42, 1.13, 39.98], [-0.86, 2.05, 38.45], [-5.7, 2.07, 38.45], [-8.11, 0.24, 38.45], [-3.27, 3.88, 38.45], [-8.69, 2.06, 38.44], [-3.85, 2.06, 38.44], [-6.26, 0.25, 38.45], [-1.42, 3.87, 38.45], [-0.86, 4.8, 36.92], [-5.7, 4.83, 36.91], [-8.11, 3.0, 36.91], [-3.27, 1.13, 36.91], [-8.69, 4.82, 36.91], [-3.85, 4.82, 36.92], [-6.26, 3.01, 36.91], [-1.42, 1.11, 36.92], [-0.86, 2.05, 35.38], [-5.7, 2.08, 35.38], [-8.11, 0.24, 35.38], [-3.27, 3.88, 35.38], [-8.69, 2.07, 35.38], [-3.85, 2.06, 35.38], [-6.26, 0.25, 35.38], [-1.42, 3.87, 35.38], [-0.86, 4.8, 33.85], [-5.7, 4.83, 33.84], [-8.11, 3.0, 33.84], [-3.27, 1.13, 33.85], [-8.69, 4.82, 33.85], [-3.85, 4.82, 33.85], [-6.26, 3.01, 33.84], [-1.42, 1.11, 33.85], [-0.86, 2.05, 32.31], [-5.7, 2.08, 32.31], [-8.11, 0.24, 32.31], [-3.27, 3.88, 32.31], [-8.69, 2.07, 32.31], [-3.85, 2.06, 32.31], [-6.26, 0.25, 32.31], [-1.42, 3.87, 32.31], [-0.86, 4.81, 30.78], [-5.69, 4.83, 30.78], [-8.11, 3.0, 30.79], [-3.27, 1.13, 30.76], [-8.69, 4.82, 30.8], [-3.85, 4.82, 30.77], [-6.25, 3.01, 30.79], [-1.42, 1.13, 30.75], [-0.85, 2.09, 29.21], [-5.67, 2.06, 29.27], [-8.11, 0.25, 29.29], [-3.28, 3.9, 29.22], [-8.68, 2.08, 29.27], [-3.83, 2.06, 29.21], [-6.26, 0.25, 29.25], [-1.43, 3.9, 29.24], [-0.89, 4.85, 27.69], [-5.7, 4.81, 27.7], [-8.04, 3.02, 27.77], [-3.26, 1.15, 27.62], [-8.72, 4.79, 27.79], [-3.86, 4.85, 27.68], [-6.21, 2.99, 27.75], [-1.4, 1.17, 27.59], [-0.68, 2.29, 26.21], [-5.71, 1.94, 26.27], [-8.17, 0.3, 26.38], [-3.36, 3.91, 26.14], [-8.56, 2.08, 26.31], [-3.88, 2.08, 26.08], [-6.36, 0.17, 26.19], [-1.51, 3.93, 26.2]], "largest_force_eV_per_A": 0.038}, "notes_on_the_results": {"warnings": ["The crystals have begun to react or mix, and the values include that. These atoms have lost at least half of their shortest bonds to their own crystal, and are bonded to the other: 1 O of Ta₂O₅ (from Ta to Si)."]}, "run_times": ["structure search with the learned potential PET-MAD and D3 (180 atoms): 645 s on 16 vCPUs (AMD EPYC).", "r²SCAN+rVV10 potentials and edges of a bulk crystal in our DFT code, 2 runs (8 to 14 atoms): 9 s each on 16 vCPUs (AMD EPYC, Intel Xeon).", "HSE06 band edges of a bulk crystal in our DFT code, 2 runs (8 to 14 atoms): 6 to 10 s each on 16 vCPUs (AMD EPYC).", "r²SCAN+rVV10 relaxation of a slab in our DFT code, 3 runs (84 to 180 atoms): 77 to 832 s each on 16 vCPUs (AMD EPYC, Intel Xeon).", "r²SCAN+rVV10 single point of a slab in our DFT code, 3 runs (84 to 180 atoms): 24 to 169 s each on 16 vCPUs (AMD EPYC, Intel Xeon)."]}